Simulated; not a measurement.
{"property": "segregation of a dopant, solute or vacancy to a planar fault", "host": "GaSb", "host_structure": "zinc-blende", "fault": "antiphase boundary on (1 1 0)", "guest": "Sn on a site of Ga, at a charge of +1", "series": ["Guests on sites of Ga at the antiphase boundary on (1 1 0) in zinc-blende GaSb"], "definition": "A segregation energy is that of the cell with the guest at a site, less that with it at the reference, 7.6 Å from the fault's middle. A negative one means that the fault binds the guest. The two elements change places across the boundary, so that as built like atoms bond, as many of each. The cell has a uniform background of opposite charge, and no free carriers. The record is for this charge alone, which needn't be the stable one.", "method": "r²SCAN in VASP 6.6.1, with plane waves and PAW, in a fixed periodic cell of 128 sites, in which the faults lie 17 Å apart and the guest 10.6 Å from its images. The learned potential PET-MAD, which knows no charge, relaxed 16 starts, with the guest or its neighbours pushed off each site. r²SCAN relaxed every atom, from each ideal site, shaken and without symmetry. It took the PAW files Sb_GW, Ga and Sn_d, and our own optimiser moved the atoms. Any Bader charges are critic2's, on VASP's grid, and any moments are within the PAW spheres. The plane waves had a cutoff of 350 eV, with Gaussian smearing of 0.01 eV, and energies are taken to zero width. The k-mesh was 2×2×1, shifted off Γ. Each final structure was run with and without spin, unless it had closed shells and a gap of over 0.4 eV, and the lower state kept. HSE06 and PBEsol repeated the main sites as single points on r²SCAN's structures, at 350 and 350 eV. The structures were scaled by 0.999 for PBEsol, which brings the pure host to that functional's own volume. HSE06 began from r²SCAN's spin, at the one k-point (¼, ¼, ¼) and with a coarser grid for the orbitals, and its energies add r²SCAN's change from those to its own mesh and grid. There is no spin–orbit coupling, and no vibration or temperature. Neighbours are listed out to 3.24 Å, or to 1.22 times the nearest one's distance if that is more. The clean fault's and the perfect crystal's values are from smaller cells, with their own meshes and cutoffs. VASP's warning BRMIX is harmless where it comes from starting a charged cell with neutral atoms' densities.", "known_errors": "No segregation energy has been checked against a measurement. Wider or longer cells moved ten guests' energies by 0.003 eV (3%) on average, and at most by 0.019. A search with about three times the starts, and harder shakes, changed one of 32 cases drawn at random by over 0.01 eV: an interstitial H, by 0.08. None of those guests had a lone pair. Any checks and tests that are quoted were made in another program, our DFT code, on like cells. On 33 cases in semiconductors, the two programs' segregation energies differed on average by 0.005 eV (2%) in r²SCAN and 0.004 (2%) in HSE06, and at most by 0.04 of 1.5 eV.", "segregation_energy_on_the_site_nearest_the_fault's_middle_eV": {"r2SCAN": -0.184, "HSE06": -0.19, "PBEsol": -0.165}, "agreement": "The methods agree on the sign. They span 0.025, or 14% of their mean size.", "sites": [{"height_ang": -0.99, "segregation_energy_eV": {"r2SCAN": -0.184, "HSE06": -0.19, "PBEsol": -0.165}, "r2SCAN": {"without_the_guest": {"neighbours_ang": "1 Ga at 2.433, 3 Sb at 2.671"}, "neighbours_ang": "1 Ga at 2.634, 1 Sb at 2.821, 2 Sb at 2.830", "move_off_the_site_ang": 0.02, "bader_charge_e": 0.3, "gap_on_a_mesh_that_misses_the_band_edges_eV": 1.05}}, {"height_ang": -3.27, "segregation_energy_eV": {"r2SCAN": 0.015, "HSE06": 0.016, "PBEsol": 0.015}, "r2SCAN": {"without_the_guest": {"neighbours_ang": "2 Sb at 2.652, 1 Sb at 2.658, 1 Sb at 2.670"}, "neighbours_ang": "3 Sb at 2.813, 1 Sb at 2.824", "move_off_the_site_ang": 0.01, "bader_charge_e": 0.4, "gap_on_a_mesh_that_misses_the_band_edges_eV": 0.96}}, {"height_ang": -5.43, "segregation_energy_eV": {"r2SCAN": -0.004}, "r2SCAN": {"without_the_guest": {"neighbours_ang": "4 Sb at 2.655"}, "neighbours_ang": "4 Sb at 2.813", "move_off_the_site_ang": 0.01, "bader_charge_e": 0.4, "gap_on_a_mesh_that_misses_the_band_edges_eV": 1.04}}, {"height_ang": -7.59, "role": "the reference", "stands_at_eV": 0.0, "r2SCAN": {"without_the_guest": {"neighbours_ang": "4 Sb at 2.656"}, "neighbours_ang": "4 Sb at 2.813", "move_off_the_site_ang": 0.01, "bader_charge_e": 0.4, "gap_on_a_mesh_that_misses_the_band_edges_eV": 1.05}}], "clean_fault_r2SCAN": {"energy_mJ_per_m2": 201, "expansion_along_the_normal_ang": 0.016, "volume_for_each_site_ang3": 28.86}, "perfect_crystal_r2SCAN": {"space_group": "F-43m (216)", "unstrained_cell_to_which_the_indices_refer": {"a_ang": 6.133, "b_ang": 6.133, "c_ang": 6.133, "alpha": 90.0, "beta": 90.0, "gamma": 90.0}, "bulk_modulus_at_fixed_shape_and_sites_GPa": 54, "unstrained_gap_on_its_own_denser_mesh_eV": 0.44}, "structures_r2SCAN": {"about": "The atoms are those nearest the guest, in Å from it, with z along the fault's normal.", "cell_ang": [[8.673, -6.133, 0.0], [8.673, 6.133, 0.0], [0.0, 0.0, 34.724]], "at_a_height_of_-0.99_ang": ["Sn 0.000 0.000 0.000", "Ga 0.001 -1.530 2.145", "Sb 0.001 -1.470 -2.407", "Sb 2.285 1.656 -0.205", "Sb -2.285 1.656 -0.205", "Sb 0.000 0.019 4.286", "Sb -2.206 -2.998 2.164", "Sb 2.207 -2.998 2.164", "Ga -2.205 -2.957 -2.326", "Ga 2.206 -2.957 -2.326", "Ga 4.376 -0.014 -0.010", "Ga -4.376 -0.014 -0.010", "Sb -2.168 3.184 2.180", "Sb 2.169 3.184 2.180", "Ga 0.001 0.146 -4.524", "Ga 2.165 3.241 -2.362", "Ga -2.164 3.241 -2.363"], "at_the_reference": ["Sn 0.000 0.000 0.000", "Sb 0.002 -1.612 2.306", "Sb 0.000 -1.610 -2.307", "Sb 2.289 1.634 -0.002", "Sb -2.290 1.635 -0.004", "Ga -4.374 -0.025 0.000", "Ga 4.375 -0.023 0.000", "Ga -2.168 3.098 2.222", "Ga 2.171 3.099 2.222", "Ga -2.207 -3.100 2.188", "Ga 2.169 3.099 -2.226", "Ga -2.208 -3.098 -2.193", "Ga 2.210 -3.100 2.188", "Ga 2.209 -3.097 -2.194", "Ga -2.168 3.101 -2.228", "Ga 0.001 0.056 4.392", "Ga 0.000 0.033 -4.410"]}, "run_times": ["r²SCAN relaxation of the perfect crystal, in VASP (2 atoms): 129 s on 16 vCPUs (AMD EPYC).", "a search of a boundary's structures on the learned potential PET-MAD (32 atoms): 47 s on 16 vCPUs (AMD EPYC).", "r²SCAN relaxation of a fault, with single points of it and of the perfect crystal, in VASP (32 atoms): 2,581 s on 32 vCPUs (AMD EPYC).", "a search of a guest's sites and forms on the learned potential PET-MAD (128 atoms): 46 s on 16 vCPUs (Intel Xeon).", "r²SCAN runs of the wide cell without a guest, in VASP, 2 runs (128 atoms): 605 to 2,312 s each on 32 vCPUs (AMD EPYC, Intel Xeon).", "r²SCAN relaxation and single point of a guest at one site, in VASP, 4 runs (128 atoms): 1,186 to 1,602 s each on 32 vCPUs (AMD EPYC, Intel Xeon).", "HSE06 single points on r²SCAN's structures, in VASP, 3 runs (128 atoms): 926 to 1,154 s each on 32 vCPUs (AMD EPYC).", "PBEsol search for the perfect crystal's volume, in VASP (2 atoms): 32 s on 16 vCPUs (AMD EPYC).", "PBEsol single points on r²SCAN's structures, in VASP, 3 runs (128 atoms): 167 to 290 s each on 32 vCPUs (AMD EPYC, Intel Xeon)."]}